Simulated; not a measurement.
{"material": "Fm-3m VN(100) on Pm-3m SrTiO₃(100)", "family": "metals on semiconductors and insulators", "design": {"substrate": "SrTiO3", "film": "VN", "fit": 1}, "method": "One abrupt interface between two stoichiometric slabs in vacuum, at 0 K, with the film strained to the substrate. Indices are on the axes of each space group's standard setting. Each crystal was relaxed beforehand in r²SCAN+rVV10 in VASP. The learned potential PET-MAD ranked its faces and endings, and with D3 chose the arrangement, and but for magnetic metals and some other magnets set the film's thinning and inner displacements and each slab's far face, which DFT holds as they are. r²SCAN+rVV10 in our DFT code (PAW, 480 eV, dipole correction) relaxed up to 6 Å on each side of the interface, and the same atoms of each slab alone, for up to three pairs of endings. The values are those of the pair with the highest work of separation less the cost of its two cuts, which is the potential's less what the bare slabs gain in DFT. Band edges are those of the unstrained bulk crystals in HSE06, plus any spin–orbit shift from r²SCAN in VASP, lined up by the atoms' potentials in each slab's middle, and followed to the interface along any field there.", "check_against_measurements": {"summary": "The barriers were compared with published measurements on 249 pairs, whatever face was measured and with a pair's two barriers related by its measured gap, and were 0.45 eV off for electrons and 0.53 for holes (root mean square), with the largest misses on wide gaps. Their differences between two substrates under one metal beat predicting none, though for electrons only narrowly without the gaps of over 5 eV, but those between two metals on one substrate didn't: they were 0.44 eV off against 0.38, though 70% of those measured at 0.2 eV or more had the right sign. The works were compared with those of 62 pairs, mostly from liquid drops on ceramics or glass and then raised by 28% (the median by which the solid metals' calculated surface energies exceed their liquids' measured surface tensions), and were 0.76 J/m² too high on average, most of all on nitrides, SiC and diamond, and their differences were worse than predicting none (1.04 against 0.54 J/m²). The dipole is unchecked. Where two metals' barriers were calculated to differ by 0.65 eV or more, the measured difference was typically a third of that, so a ranking of metals is the calculation's, and may not hold in real contacts. The 25 electron barriers that were calculated at 0.6 eV or less, with 1.5 eV or more for holes, were 0.5 eV too low on average. About a fifth of the library was added after this comparison: most of its magnets, ordered alloys and semimetals, every crystal of over 24 atoms, and those with Pr, Nd or a noble gas. Eleven electron barriers with those metals, seven of them Cr's, were then 0.77 eV off, or 0.43 without Cr on BN, which was 2.2 eV too low. Three more were stopped unfinished.", "properties": {"electron barrier": {"bar": "missed, with an error in a change of substrate of 0.63 eV, against a bar of 0.40 and 1.31 for predicting no change", "least_change_taken_as_resolved": "0.65 eV"}, "hole barrier": {"bar": "missed, with an error in a change of substrate of 0.80 eV, against a bar of 0.40 and 1.71 for predicting no change", "least_change_taken_as_resolved": "0.8 eV"}}, "failed": {"a barrier's change between two metals on one substrate": "an error of 0.44 eV, against a bar of 0.40 and 0.38 for predicting no change", "work of separation": "an error in a change of 1.04 J/m², against a bar of 0.45 and 0.54 for predicting no change"}}, "known_limit": "Against measurements of liquid metals on crystals with a gap, this method's works of separation did worse than predicting no change. They are those of ideal, clean faces, and can be many times the measured ones, above all on diamond, SiC and nitrides.", "warnings": ["VN is taken to have no magnetic order, and so has no spin here, whether or not r²SCAN would give it a moment.", "Nothing tests how far the two crystals would react in time, or whether this interface could be grown. Other faces, endings or oxygen contents can give very different values."], "caution": "Some of these results are doubtful; see the notes after them.", "substrate": {"formula": "SrTiO3", "space_group": "Pm-3m", "lattice_lengths_A": [3.902, 3.902, 3.902], "face": "(100)", "cells_in_the_ending": 1, "outer_planes_before_relaxing": "TiO₂, SrO at 2.0 Å", "on_the_relaxed_bare_face": "each element's outermost atom lies at a depth of 0.0 Å for O, 0.1 Å for Ti and 1.8 Å for Sr", "hse06_gap_eV": 3.34, "r2scan_rvv10_gap_without_spin_orbit_coupling_eV": 2.27, "spin_orbit_coupling_included": true, "bare_ionisation_energy_eV": 7.15, "bare_electron_affinity_eV": 3.81}, "film": {"formula": "VN", "space_group": "Fm-3m", "lattice_lengths_A": [4.099, 4.099, 4.099], "face": "(100)", "cells_in_the_ending": 1, "outer_planes_before_relaxing": "VN, VN at 2.0 Å", "on_the_relaxed_bare_face": "each element's outermost atom lies at a depth of 0.0 Å for N and 0.3 Å for V", "note": "The lattice lengths are the unstrained crystal's, and the bare levels the strained film's.", "bare_work_function_eV": 3.76}, "fit": "2 cells of VN(100) on 1 of SrTiO₃(100), with [010] along [010], in 15.2 Å² and 49 atoms; the film is strained by −4.8% and −4.8% in the plane and +3.2% along its normal", "values": {"electron_barrier_eV": 0.24, "hole_barrier_eV": 3.1, "work_of_separation_J_per_m2": 2.12, "shortest_distance_across_A": 2.02, "interface_dipole_eV": -0.29}, "standard_errors": {"electron_barrier_eV": 0.2, "hole_barrier_eV": 0.2, "interface_dipole_eV": 0.2}, "definitions": {"electron_barrier_eV": "The substrate's conduction edge less the Fermi level.", "hole_barrier_eV": "The Fermi level less the substrate's valence edge.", "work_of_separation_J_per_m2": "The energy to part the interface into two relaxed slabs, with the film still strained.", "shortest_distance_across_A": "The shortest distance between an atom of the substrate and one of the film.", "interface_dipole_eV": "How far joining raises the film's levels against the substrate's, from where a common vacuum level puts them.", "standard_errors": "Rough allowances for tied endings, a field in a slab, charge in r²SCAN's bands or a semimetal's gap on the k-mesh. They aren't statistical, and leave out the method's own error."}, "search": ["the learned potential PET-MAD, with D3's dispersion, relaxed 32 placings of 2 pairs of endings, and has a work of separation of 2.43 J/m² for this one", "SrTiO₃ ends, before relaxing and in one cell of its face, in TiO₂, SrO at 2.0 Å", "VN ends, before relaxing and in one cell of its face, in VN, VN at 2.0 Å"], "other_endings": ["in the same DFT with SrTiO₃ ending in SrO, TiO₂ at 2.0 Å, which ranks 1.42 J/m² behind: electron barrier 0.41 eV, hole barrier 2.93 eV, dipole +2.09 eV and work of separation 0.71 J/m², with a bare ionisation energy of 4.60 eV for SrTiO₃ and V–O nearest across (its joined cell's furthest atom, of N, moved 0.35 Å; less sure, for charge in r²SCAN's own bands)"], "bonding": "shortest distance across 2.02 Å (N–Ti, the film's atom first); contacts within 1.17 times their covalent radii and 0.7 Å of both atoms' shortest: N–Ti 6.6 per nm² at 2.02 Å, V–O 13.1 per nm² at 2.13–2.14 Å", "structure": {"cell_A": [[3.902, 0.0, 0.0], [0.0, 3.902, 0.0], [0.0, 0.0, 44.8]], "symbols": "Sr O Ti O O Sr O Ti O O Sr O Ti O O Sr O Ti O O Sr O Ti O O V N V N V N V N V N V N V N V N V N V N V N V N", "substrate_atoms": 25, "positions_from_the_learned_potential_A": [[0.0, 0.0, 7.45], [1.95, 1.95, 7.25], [1.95, 1.95, 9.15], [3.9, 1.95, 9.19], [1.95, 3.9, 9.19], [0.0, 0.0, 11.2], [1.95, 1.95, 11.16], [1.95, 1.95, 13.09], [0.0, 1.95, 13.09], [1.95, 0.0, 13.09], [0.0, 0.0, 15.04], [1.95, 1.95, 15.04], [1.95, 1.95, 16.99], [0.0, 1.95, 16.99], [1.95, 0.0, 16.99], [0.0, 0.0, 18.95], [1.95, 1.95, 18.95], [1.95, 1.95, 20.84], [0.0, 1.95, 20.91], [1.95, 0.0, 20.91], [0.0, 3.9, 22.84], [1.95, 1.95, 22.85], [1.95, 1.95, 24.71], [0.01, 1.95, 24.8], [1.98, 0.0, 24.8], [0.05, 3.86, 37.25], [2.0, 3.85, 37.55], [0.05, 1.89, 35.46], [0.05, 3.84, 35.23], [0.05, 3.85, 33.16], [0.05, 1.9, 33.16], [0.08, 1.94, 31.18], [3.87, 3.89, 31.02], [3.85, 3.87, 28.81], [0.06, 1.92, 29.0], [3.87, 1.96, 26.9], [0.06, 0.0, 26.83], [2.0, 1.9, 37.25], [0.05, 1.9, 37.55], [2.0, 3.84, 35.46], [2.0, 1.89, 35.23], [2.0, 1.9, 33.16], [2.0, 3.85, 33.16], [1.89, 3.89, 31.19], [2.01, 1.94, 31.0], [2.04, 1.92, 28.81], [1.93, 3.88, 29.01], [2.04, 0.01, 26.91], [1.94, 1.95, 26.81]], "relaxed_positions_A": [[0.0, 0.0, 7.45], [1.95, 1.95, 7.25], [1.95, 1.95, 9.15], [3.9, 1.95, 9.19], [1.95, 3.9, 9.19], [0.0, 0.0, 11.2], [1.95, 1.95, 11.16], [1.95, 1.95, 13.09], [0.0, 1.95, 13.09], [1.95, 0.0, 13.09], [0.0, 0.0, 15.04], [1.95, 1.95, 15.04], [1.95, 1.95, 16.99], [0.0, 1.95, 16.99], [1.95, 0.0, 16.99], [0.0, 0.0, 18.95], [1.95, 1.95, 18.95], [1.95, 1.95, 20.88], [0.0, 1.95, 20.9], [1.95, 0.0, 20.9], [-0.0, 3.9, 22.87], [1.96, 1.95, 22.84], [1.94, 1.95, 24.75], [-0.0, 1.95, 24.8], [1.92, 0.0, 24.79], [-0.08, 3.91, 37.4], [1.87, 3.91, 37.7], [-0.08, 1.95, 35.6], [-0.08, 3.9, 35.37], [-0.08, 3.9, 33.3], [-0.08, 1.95, 33.3], [-0.09, 1.95, 31.35], [3.83, 3.9, 31.11], [3.84, 3.9, 28.83], [-0.09, 1.95, 29.08], [3.94, 1.94, 26.94], [-0.07, -0.01, 26.84], [1.87, 1.96, 37.4], [-0.08, 1.96, 37.7], [1.87, 3.9, 35.6], [1.87, 1.95, 35.37], [1.87, 1.95, 33.3], [1.87, 3.9, 33.3], [1.89, 3.9, 31.36], [1.86, 1.95, 31.11], [1.83, 1.94, 28.71], [1.89, 3.89, 29.07], [1.87, 0.01, 26.93], [1.98, 1.96, 26.78]], "largest_force_eV_per_A": 0.049}, "notes_on_the_results": {"warnings": ["The Fermi level has reached r²SCAN's own conduction band, whose carriers hold it back, so the barriers are less sure. The edges are read just behind the relaxed atoms."]}, "run_times": ["structure search with the learned potential PET-MAD and D3 (49 atoms): 122 s on 16 vCPUs (Intel Xeon).", "r²SCAN+rVV10 potentials and edges of a bulk crystal in our DFT code (5 atoms): 4 s on 16 vCPUs (AMD EPYC).", "HSE06 band edges of a bulk crystal in our DFT code (5 atoms): 5 s on 16 vCPUs (Intel Xeon).", "r²SCAN+rVV10 relaxation of a slab in our DFT code, 6 runs (24 to 49 atoms): 27 to 307 s each on 16 vCPUs (AMD EPYC).", "r²SCAN+rVV10 single point of a slab in our DFT code, 5 runs (24 to 49 atoms): 15 to 89 s each on 16 vCPUs (AMD EPYC, Intel Xeon)."]}